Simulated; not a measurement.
{"formula": "La2AsH3", "space_group": "C2/m", "property": "band gap", "method": {"name": "HSE06, without phonons or spin–orbit coupling, but for the values that name the coupling", "program": "dft", "known_error": "In our tests on 150 semiconductors to which it gave 1 to 4 eV, HSE06 missed the measured gap by 0.3 eV on average, and was up to about 1 eV too narrow in ionic ones."}, "notes": ["HSE06's band edges were sought on its k-mesh, at points where the ground state's bands lie at or near their edges, and where its own levels pointed to a narrower gap. So a place that symmetry doesn't fix is usually taken from those bands, and is only rough.", "Coordinates of k are in the reciprocal axes of the conventional cell."], "structure": {"cell": {"a": 15.403, "b": 4.034, "c": 7.387, "beta": 115.89}, "sites": [["La", "4i", 0.0255, 0, 0.2541], ["La", "4i", 0.2903, 0, 0.2912], ["As", "4i", 0.369, 0, 0.9573], ["H", "4i", 0.0956, 0, 0.6228], ["H", "4i", 0.1941, 0, 0.4807], ["H", "4i", 0.4353, 0, 0.581]], "relaxed_in": "r²SCAN", "starting_structure": "a guess, made by putting other elements into a known structure and scaling its cell"}, "values": {"band_gap_eV": 1.44, "gap_type": "indirect", "valence_top_at": "near k = (0, 0.1, 0)", "conduction_bottom_at": "zone-boundary point k = (1, 0, −0.5)", "least_direct_gap_eV": 1.74, "least_direct_gap_at": "zone-boundary point k = (1, 0, −0.5)", "band_gap_with_spin_orbit_eV": 1.42}, "ground_state": {"method": "r²SCAN", "program": "dft", "energy_above_hull_meV_per_atom": 57, "band_gap_eV": 1.28, "magnetic_order": "none"}, "notes_on_the_results": {"notes": ["The gap with spin–orbit coupling is HSE06's, less the 0.02 eV that the coupling takes from the gap in r²SCAN on this structure.", "The remaining notes are on the crystal's structure and ground state.", "The crystal lies 57 meV per atom above another structure of this formula, one from our own calculations in space group P-3m1."]}, "run_times": {"this_property": ["HSE06 single point with band energies (12 atoms, 80 k-points, bands at 8 k-points): 19 s on 16 vCPUs (AMD EPYC).", "r²SCAN+SOC single point with band energies (12 atoms, 48 k-points, with a search for the band edges over many further k-points): 20 s on 16 vCPUs (Intel Xeon).", "Together these used 10 vCPU-minutes.", "Of these, the runs added for a study of the band edges with spin–orbit coupling (methods run: r²SCAN+SOC) used 5.3 vCPU-minutes.", "A calculation may also rest on runs that weren't added for it."]}}